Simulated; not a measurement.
{"formula": "Ra3Sc2S6", "space_group": "I4/mmm", "property": "band gap", "method": {"name": "HSE06, without phonons or spin–orbit coupling, but for the values that name the coupling", "program": "dft", "known_error": "In our tests on 150 semiconductors to which it gave 1 to 4 eV, HSE06 missed the measured gap by 0.3 eV on average, and was up to about 1 eV too narrow in ionic ones."}, "notes": ["The change that spin–orbit coupling makes to the gap is from HSE06 made self-consistent with it.", "Coordinates of k are in the reciprocal axes of the conventional cell.", "The remaining notes are on the crystal's structure and ground state.", "Nearly all the compounds of Ra from which the hull is built are copies of like elements' compounds, so a missing competing phase is likelier than usual."], "structure": {"cell": {"a": 4.971, "c": 25.542}, "sites": [["Ra", "2a", 0, 0, 0], ["Ra", "4e", 0, 0, 0.1767], ["Sc", "4e", 0, 0, 0.3968], ["S", "4e", 0, 0, 0.303], ["S", "8g", 0, 0.5, 0.0837]], "relaxed_in": "r²SCAN+rVV10", "starting_structure": "a guess, made by putting other elements into another crystal's structure, with its cell estimated from like compounds, by learned potentials and a fit to DFT's volumes"}, "values": {"band_gap_eV": 1.99, "gap_type": "direct", "valence_top_at": "zone-boundary point k = (0.5, 0.5, 0)", "conduction_bottom_at": "zone-boundary point k = (0.5, 0.5, 0)", "least_direct_gap_eV": 1.99, "band_gap_with_spin_orbit_eV": 1.99, "least_direct_gap_with_spin_orbit_eV": 1.99}, "ground_state": {"method": "r²SCAN+rVV10", "program": "dft", "energy_above_hull_meV_per_atom": 0, "band_gap_eV": 1.33, "band_gap_with_spin_orbit_eV": 1.33, "magnetic_order": "none"}, "run_times": {"this_property": ["HSE06 single point with band energies (11 atoms, 64 k-points, bands at 1 k-point): 21 s on 32 vCPUs (Intel Xeon).", "HSE06 single point with band energies (11 atoms, 25 k-points, bands at 1 k-point): 12 s on 16 vCPUs (Intel Xeon).", "HSE06+SOC single point with band energies (11 atoms, 25 k-points, bands at 1 k-point): 8.3 min on 32 vCPUs (Intel Xeon).", "Together these used 4.7 vCPU-hours."]}}